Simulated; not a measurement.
{"reaction": "PtH(CH3)(CO)2 + BH3 → PtH2(CO)2 + BH2CH3", "what": "Exchange of ligands in the gas: CH3 on Pt changes places with H on the B of BH3.", "about": "One reaction of two uncharged molecules in the gas. The first is a precursor for atomic layer or chemical vapour deposition, a fragment of one or the product of its earlier exchanges, and the other a co-reactant, etchant, by-product or radical that it may meet. Such reactions run where doses overlap, and are only analogues of those on a surface. The reaction was listed by rule, so the same pair may react faster in another way, and its molecules may never have been made. Each is taken as a monomer, though some, such as BH3 and many of Al's, dimerise. Formulas show which atoms are joined, and no multiple bonds.", "method": {"program": "PySCF 2.15.1, in Gaussian basis sets with density fitting. Elements beyond Kr have scalar-relativistic core potentials, and lighter ones no relativity.", "search": "The learned potential OrbMol-v2 searched each molecule's shapes, conformers and spins. It sought the path from random guesses with the bonds half made, and by drawing the free molecules together, and followed each saddle down on both sides. Isomers of one complex are taken to interconvert freely.", "structures": "The lowest few forms of each molecule and the lowest path's saddles were relaxed in ωB97X-D3(BJ), in def2-TZVP with def2-SVP on C and H. So were that path's intermediates, and the reactants' complex and the deepest one where the potential binds them by over 34 kJ/mol, in one whole spin. That functional also gave the harmonic vibrations (by finite differences), the dipoles, the Mayer bond orders and the Hirshfeld charges, whose free atoms are spherical, spin-restricted Hartree–Fock ones.", "energies": "Single points on those structures in def2-TZVPD, with no counterpoise correction. ωB97M-V is the main method, and each molecule has the spin that is lowest in it. Open shells are unrestricted, and so is a singlet saddle, pair's complex or molecule with a partly filled d shell, where ωB97X-D3(BJ) finds that lower. Those states were tested for stability only in that functional, from which the others start. The d⁰ molecules of Cr, Ru and Os were tested too, unless a doubt says otherwise, but are taken as open shells only where all four functionals prefer that by 8 kJ/mol or more, since exact exchange favours it. Other singlet molecules are restricted and untested. r²SCAN has no exact exchange, and usually puts barriers too low. Spin–orbit coupling is left out, but for the levels of free O, OH and halogen atoms, which are from separate first-order PBE0 runs in our DFT code.", "CCSD(T)": "On restricted Hartree–Fock orbitals with a frozen core, in def2-TZVPP, plus MP2's change on going to def2-QZVPP. It isn't extrapolated to a complete basis. Transition metals' outer s and p shells, and the d shells of Ga to Br and In to I, are correlated in these valence bases with no counterpoise correction, which overbinds their saddles and complexes (by up to 26 kJ/mol, or 39%, in a few tests in MP2).", "thermal_terms": "Ideal gases at 1 bar, of rigid rotors with unscaled harmonic vibrations, each in one conformer. The entropy of modes under about 100 cm⁻¹ is damped by Grimme's formula. All the methods share these terms.", "rates": "Transition-state theory from the free reactants over each saddle, with Eckart's tunnelling. That is in series with their meeting, as hard spheres 5 Å across, and with the products' parting, by detailed balance with such a meeting (or for a single product, with its falling apart at kT/h). They're forward rates, in the limit of high pressure, with any complex in a steady state. An error of 10 kJ/mol changes one eightfold at 300 °C. The shared entropies' error can be tenfold too, and isn't in the spread."}, "known_errors": ["Against measurements on small molecules, ωB97M-V missed three of our five marks. Its reaction enthalpies are off by 7 kJ/mol on average (8%) in 27 cases with no transition metal, which passed, and by 20 (24%) in 14 with one, which missed. Its 16 rates of abstraction are off threefold on average, which passed. Its 12 other rates are off twentyfold, and their changes between like cases by 106%, which missed. The worst are its only two of transition metals: Ti(NMe2)4 with NH3 is ten million times too slow, for no known reason, and Fe(CO)4 with H2, which changes spin, 20,000 times too fast. Its 20 activation energies are off by 7 kJ/mol (42%), which missed. In that order CCSD(T), which lacks that Ti case, is off by 6%, 16%, elevenfold, eightfold and 21%. Four more cases have no calculated rate. Nearly all the rates are of silanes and germanes, and none is of Mo, W, Ru, Rh or Ir, nor of an exchange between centres, a silylation, an addition to an oxo or a transfer of O.", "In 47 random cases with a rate, most of them small, a separate search from other random starts gave one over ten times higher in 1 (2%), by 300,000 times, and over ten times lower in 2.", "DFT refines only the potential's lowest saddle for a stage, unless that fails. "], "molecules": {"PtH(CH3)(CO)2": {"spin": "singlet", "reacting_bonds": ["Pt–C 2.09 Å, order 0.86"], "charges_e": ["Pt +0.19"], "dipole_D": 1.66, "symmetry_number": 1}, "BH3": {"spin": "singlet", "reacting_bonds": ["B–H 1.20 Å, order 0.98"], "charges_e": ["B +0.18"], "dipole_D": 0.0, "symmetry_number": 6}, "PtH2(CO)2": {"spin": "singlet", "reacting_bonds": ["Pt–H 1.60 Å, order 0.85"], "charges_e": ["Pt +0.11"], "dipole_D": 2.02, "symmetry_number": 2}, "BH2CH3": {"spin": "singlet", "reacting_bonds": ["B–C 1.56 Å, order 1.16"], "charges_e": ["B +0.18"], "dipole_D": 0.71, "symmetry_number": 1}}, "reaction_enthalpy_at_298_K_kJ_mol": {"ωB97M-V": -67.0, "PW6B95-D3(BJ)": -65.1, "PBE0-D3(BJ)": -67.2, "r²SCAN-D4": -66.3, "CCSD(T)": -56.3, "range": "10.9 kJ/mol, 17% of their mean size", "signs": "agree"}, "of_which_zero_point_kJ_mol": 1.0, "reaction_entropy_at_298_K_J_mol_K": 16.7, "ωB97M-V_reaction_free_energy_at_1_bar_kJ_mol": {"100 °C": -73.6, "200 °C": -75.8, "300 °C": -78.0, "400 °C": -80.4}, "paths": [{"whole_spin": "singlet", "tries": 192, "path": "The lowest found. A lower one may exist.", "stages": [{"saddle_between": "the reactants' complex and the products' complex, by descents in DFT", "imaginary_mode_cm-1": "155i", "enthalpy_over_the_free_reactants_at_298_K_kJ_mol": {"ωB97M-V": -0.6, "PW6B95-D3(BJ)": -3.6, "PBE0-D3(BJ)": -10.1, "r²SCAN-D4": -8.6, "CCSD(T)": -0.7, "range": "9.5 kJ/mol, of values near zero", "signs": "too near zero to tell"}, "of_which_zero_point_kJ_mol": 10.9, "entropy_at_298_K_J_mol_K": -154.3, "parting": ["Pt–C 2.17 Å, order 0.69", "B–H 1.24 Å, order 0.88"], "forming": ["Pt–H 2.14 Å, order 0.06", "B–C 2.20 Å, order 0.32"], "other_bonds_between_the_two": ["Pt–B 2.47 Å, order 0.19"], "charge_on_the_first_reactants_atoms_e": 0.27, "structure_Å": "Pt 0.00 0.00 0.00; C 1.86 0.60 -0.94; H 2.60 1.01 -0.25; H 2.38 0.04 -1.73; H 1.36 1.43 -1.47; C -0.69 -0.76 -1.72; O -1.04 -1.17 -2.71; C -1.63 0.22 0.96; O -2.58 0.40 1.56; H 0.66 0.70 1.26; B 1.92 -1.52 -0.32; H 1.85 -2.06 -1.39; H 2.99 -1.35 0.18; H 1.03 -1.82 0.49"}], "lowest_complexes_found": [{"what": "the products' complex", "enthalpy_over_the_free_reactants_at_298_K_kJ_mol": {"ωB97M-V": -102.1, "PW6B95-D3(BJ)": -108.5, "PBE0-D3(BJ)": -121.7, "r²SCAN-D4": -118.2, "range": "19.6 kJ/mol, 17% of their mean size", "signs": "agree"}, "entropy_at_298_K_J_mol_K": -159.0, "parting": ["Pt–C 3.47 Å, order 0.00", "B–H 1.33 Å, order 0.57"], "forming": ["Pt–H 1.84 Å, order 0.35", "B–C 1.60 Å, order 1.15"], "other_bonds_between_the_two": ["Pt–B 2.29 Å, order 0.26", "Pt–H 1.85 Å, order 0.35"], "charge_on_the_first_reactants_atoms_e": 0.26}, {"what": "the reactants' complex", "enthalpy_over_the_free_reactants_at_298_K_kJ_mol": {"ωB97M-V": -68.9, "PW6B95-D3(BJ)": -79.6, "PBE0-D3(BJ)": -89.1, "r²SCAN-D4": -89.0, "range": "20.2 kJ/mol, 25% of their mean size", "signs": "agree"}, "entropy_at_298_K_J_mol_K": -157.7, "parting": ["Pt–C 2.08 Å, order 0.91", "B–H 1.29 Å, order 0.64"], "forming": ["Pt–H 1.89 Å, order 0.29", "B–C 3.07 Å, order 0.00"], "other_bonds_between_the_two": ["Pt–B 2.29 Å, order 0.26", "H–B 1.29 Å, order 0.63"], "charge_on_the_first_reactants_atoms_e": 0.36}]}], "rates": {"°C": [100, 200, 300, 400], "log10_rate_constant_cm3_per_molecule_and_s": {"ωB97M-V": [-14.4, -14.2, -14.0, -13.9], "PW6B95-D3(BJ)": [-14.0, -13.9, -13.8, -13.7], "PBE0-D3(BJ)": [-13.0, -13.1, -13.2, -13.2], "r²SCAN-D4": [-13.3, -13.3, -13.3, -13.3], "CCSD(T)": [-14.4, -14.2, -14.0, -13.9], "range": [1.4, 1.1, 0.8, 0.7]}, "ωB97M-V_log10_chance_per_collision": [-5.1, -5.0, -4.9, -4.8], "ωB97M-V_limited_at_300_°C_by": "a saddle", "ωB97M-V_tunnelling_factor_at_the_highest_saddle": [1.0, 1.0, 1.0, 1.0]}, "doubts": ["Some of these results are doubtful; see the notes after them."], "notes_on_the_results": {"doubts": ["Its highest saddle lies below the free reactants in electronic energy, where transition-state theory overstates the rate. No barrier was sought on the way into the complex before it."]}, "run_times": ["search over shapes, conformers and spins, with the learned potential OrbMol-v2, 4 runs (4 to 10 atoms): 12 to 31 s each on 4 vCPUs (AMD EPYC, Intel Xeon).", "ωB97X-D3(BJ) relaxations and vibrations, and single points in four functionals, in PySCF (10 atoms): 398 s on 8 vCPUs (Intel Xeon).", "ωB97X-D3(BJ) relaxations and vibrations, and single points in four functionals, in PySCF, 2 runs (4 to 7 atoms): 14 to 70 s each on 4 vCPUs (AMD EPYC, Intel Xeon).", "ωB97X-D3(BJ) relaxations and vibrations, and single points in four functionals, in PySCF (7 atoms): 973 s on 16 vCPUs (AMD EPYC).", "search for a reaction's path, with the learned potential OrbMol-v2, 2 runs (14 atoms): 331 to 420 s each on 16 vCPUs (AMD EPYC, Intel Xeon).", "ωB97X-D3(BJ) saddle search and vibrations, and single points in four functionals, in PySCF (14 atoms): 1,569 s on 8 vCPUs (AMD EPYC).", "ωB97X-D3(BJ) relaxation of a complex, its vibrations, and single points in four functionals, in PySCF, 2 runs (14 atoms): 897 to 1,002 s each on 8 vCPUs (AMD EPYC).", "CCSD(T) in a triple-zeta basis, and MP2 in that and a quadruple-zeta one, in PySCF, 2 runs (10 to 14 atoms): 626 to 1,706 s each on 16 vCPUs (AMD EPYC).", "CCSD(T) in a triple-zeta basis, and MP2 in that and a quadruple-zeta one, in PySCF, 2 runs (4 to 7 atoms): 5 to 24 s each on 4 vCPUs (AMD EPYC).", "CCSD(T) in a triple-zeta basis, and MP2 in that and a quadruple-zeta one, in PySCF (7 atoms): 341 s on 8 vCPUs (AMD EPYC)."]}